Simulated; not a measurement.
{"formula": "Ra4Ce3O10", "space_group": "I4/mmm", "property": "orbital make-up of the electronic states", "method": {"name": "r²SCAN, with Löwdin's projections of the states", "program": "our DFT code", "known_error": "In our tests on 61 crystals, our DFT code and VASP agreed within 0.05 eV on a centre and 1 point on a share nine times in ten, but another choice of orbitals often changes a share by 10 to 60% of itself, and typically moves a centre by 0.1 eV, or by 0.3 for an early metal's d and 0.7 for a metal's p."}, "notes": ["Our DFT code projects the states on free atoms' orbitals, made orthogonal by Löwdin's method, and our own script averages over energy, so counts and shares are approximate.", "A shell's centre is the mean energy of the middle 80% of its filled states, over all its element's atoms, and its marks are the means around their 10% and 90% points. Its count includes its share of the bonds, so a formally empty shell has one too.", "What a shell has below the lowest energy that is counted, as in the 2s bands of N, O and F, is left out, so its count can be short.", "Energies are from the valence-band top, and states are counted down to −12 eV. A shell may have gaps between its marks, so its centre is a mean and needn't be a level. Weight in a distant band can pull a mark far out, and the centre too.", "The shares of the highest filled and the lowest empty state are means over any states that are degenerate with them. Those within 0.3 eV can differ, since a flatter band nearby can outweigh that state.", "The rest of the states lies in shells that aren't named, such as most elements' outer s, or in no orbital, as between the atoms. Most metals' empty p shells aren't projected on, so their neighbours' counts and shares take in part of that weight.", "The empty d shell of Ra is projected on for the shares, and not for the counts.", "The d shells of Ra and Ce are wide enough to take in part of the neighbours' states, so their weight in the filled states can be too high.", "These states are calculated without spin–orbit coupling, which would split Ce 4f.", "The remaining notes are on the crystal's structure and ground state.", "Nearly all the compounds of Ra from which the hull is built are copies of like elements' compounds, so a missing competing phase is likelier than usual.", "The gap in r²SCAN is typically 20 to 30% too narrow, by our tests.", "With spin–orbit coupling a gap in r²SCAN is usually too narrow, so it needn't be nearer the real one than the gap without."], "structure": {"cell": {"a": 4.482, "c": 31.711}, "sites": [["Ra", "4e", 0, 0, 0.2959], ["Ra", "4e", 0, 0, 0.4303], ["Ce", "2a", 0, 0, 0], ["Ce", "4e", 0, 0, 0.1415], ["O", "4c", 0, 0.5, 0], ["O", "4e", 0, 0, 0.0704], ["O", "4e", 0, 0, 0.2117], ["O", "8g", 0, 0.5, 0.1404]], "relaxed_in": "r²SCAN", "starting_structure": "a guess, made by putting other elements into another crystal's structure, with its cell estimated from like compounds, by learned potentials and a fit to DFT's volumes"}, "values": {"filled_shells": {"Ce 5d": {"electrons_per_atom": 1.6, "centre_eV": -2.33, "lower_mark_eV": -5.0, "upper_mark_eV": -1.4}, "Ce 4f": {"electrons_per_atom": 0.9, "centre_eV": -0.97, "lower_mark_eV": -2.0, "upper_mark_eV": -0.2}, "O 2p": {"electrons_per_atom": 4.9, "centre_eV": -1.4, "lower_mark_eV": -2.6, "upper_mark_eV": -0.4}}, "shares_within_0.3_eV_of_the_valence_band_top_percent": {"O 2p": 73, "Ce 4f": 15, "Ra 6d": 2, "the rest": 9}, "shares_within_0.3_eV_of_the_conduction_band_bottom_percent": {"Ce 4f": 98, "O 2p": 1, "Ra 6d": 1}, "shares_of_the_highest_filled_state_percent": {"O 2p": 77, "Ce 4f": 10, "Ra 6d": 3, "the rest": 11}, "shares_of_the_lowest_empty_state_percent": {"Ce 4f": 99, "the rest": 1}}, "ground_state": {"method": "r²SCAN", "program": "our DFT code", "energy_above_hull_meV_per_atom": 3, "magnetic_order": "none"}, "run_times": {"this_property": ["Our DFT code, r²SCAN single point with density of states, 2 runs (17 atoms, 6×6×6 k-mesh, 13×13×13 k-mesh for the density of states): 74 s to 1.9 min each on 16 vCPUs (Intel Xeon).", "Of these, the runs added for the analysis of the shells (methods run: r²SCAN) used 20 vCPU-minutes.", "Of these, the runs added for the analysis of the band edges (methods run: r²SCAN) used 30 vCPU-minutes.", "A calculation may also rest on runs that weren't added for it."]}}